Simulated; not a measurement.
{"material": "Im-3m K(100) on P2/c YTaO₄(001)", "family": "metals on semiconductors and insulators", "design": {"substrate": "YTaO4", "film": "K", "fit": 1}, "method": "One abrupt interface between two stoichiometric slabs in vacuum, at 0 K, with the film strained to the substrate. Indices are on the axes of each space group's standard setting. Each crystal was relaxed beforehand in r²SCAN+rVV10 in VASP. The learned potential PET-MAD ranked its faces and endings, and with D3 chose the arrangement, and but for magnetic metals and some other magnets set the film's thinning and inner displacements and each slab's far face, which DFT holds as they are. r²SCAN+rVV10 in our DFT code (PAW, 480 eV, dipole correction) relaxed up to 6 Å on each side of the interface, and the same atoms of each slab alone, for up to three pairs of endings. The values are those of the pair with the highest work of separation less the cost of its two cuts, which is the potential's less what the bare slabs gain in DFT. Band edges are those of the unstrained bulk crystals in HSE06, plus any spin–orbit shift from r²SCAN in VASP, lined up by the atoms' potentials in each slab's middle, and followed to the interface along any field there.", "check_against_measurements": {"summary": "The barriers were compared with published measurements on 249 pairs, whatever face was measured and with a pair's two barriers related by its measured gap, and were 0.45 eV off for electrons and 0.53 for holes (root mean square), with the largest misses on wide gaps. Their differences between two substrates under one metal beat predicting none, though for electrons only narrowly without the gaps of over 5 eV, but those between two metals on one substrate didn't: they were 0.44 eV off against 0.38, though 70% of those measured at 0.2 eV or more had the right sign. The works were compared with those of 62 pairs, mostly from liquid drops on ceramics or glass and then raised by 28% (the median by which the solid metals' calculated surface energies exceed their liquids' measured surface tensions), and were 0.76 J/m² too high on average, most of all on nitrides, SiC and diamond, and their differences were worse than predicting none (1.04 against 0.54 J/m²). The dipole is unchecked. Where two metals' barriers were calculated to differ by 0.65 eV or more, the measured difference was typically a third of that, so a ranking of metals is the calculation's, and may not hold in real contacts. The 25 electron barriers that were calculated at 0.6 eV or less, with 1.5 eV or more for holes, were 0.5 eV too low on average. About a fifth of the library was added after this comparison: most of its magnets, ordered alloys and semimetals, every crystal of over 24 atoms, and those with Pr, Nd or a noble gas. Eleven electron barriers with those metals, seven of them Cr's, were then 0.77 eV off, or 0.43 without Cr on BN, which was 2.2 eV too low. Three more were stopped unfinished.", "properties": {"electron barrier": {"bar": "missed, with an error in a change of substrate of 0.63 eV, against a bar of 0.40 and 1.31 for predicting no change", "least_change_taken_as_resolved": "0.65 eV"}, "hole barrier": {"bar": "missed, with an error in a change of substrate of 0.80 eV, against a bar of 0.40 and 1.71 for predicting no change", "least_change_taken_as_resolved": "0.8 eV"}}, "failed": {"a barrier's change between two metals on one substrate": "an error of 0.44 eV, against a bar of 0.40 and 0.38 for predicting no change", "work of separation": "an error in a change of 1.04 J/m², against a bar of 0.45 and 0.54 for predicting no change"}}, "known_limit": "Against measurements of liquid metals on crystals with a gap, this method's works of separation did worse than predicting no change. They are those of ideal, clean faces, and can be many times the measured ones, above all on diamond, SiC and nitrides.", "warnings": ["Nothing tests how far the two crystals would react in time, or whether this interface could be grown. Other faces, endings or oxygen contents can give very different values."], "caution": "Some of these results are doubtful; see the notes after them.", "substrate": {"formula": "YTaO4", "space_group": "P2/c", "lattice_lengths_A": [5.108, 5.432, 5.293], "face": "(001)", "cells_in_the_ending": 1, "outer_planes_before_relaxing": "O, O at 0.5 Å, YTa at 1.3 Å, O at 2.1 Å (the cut goes through a plane of O₂, and leaves it partly filled, with O)", "on_the_relaxed_bare_face": "each element's outermost atom lies at a depth of 0.0 Å for O, 1.1 Å for Ta and 1.1 Å for Y", "hse06_gap_eV": 5.63, "r2scan_rvv10_gap_without_spin_orbit_coupling_eV": 4.56, "spin_orbit_coupling_included": true, "bare_ionisation_energy_eV": 8.63, "bare_electron_affinity_eV": 3.0}, "film": {"formula": "K", "space_group": "Im-3m", "lattice_lengths_A": [5.304, 5.304, 5.304], "face": "(100)", "cells_in_the_ending": 1, "outer_planes_before_relaxing": "K, K at 2.7 Å", "note": "The lattice lengths are the unstrained crystal's, and the bare levels the strained film's.", "bare_work_function_eV": 2.21}, "fit": "1 cell of K(100) on 1 of YTaO₄(001), with [010] along [100], in 27.7 Å² and 47 atoms; the film is strained by +2.4% and −3.7% in the plane and +1.1% along its normal", "values": {"electron_barrier_eV": 0.33, "hole_barrier_eV": 5.31, "work_of_separation_J_per_m2": 0.43, "shortest_distance_across_A": 2.66, "interface_dipole_eV": -1.12}, "standard_errors": {"electron_barrier_eV": 0.2, "hole_barrier_eV": 0.2, "interface_dipole_eV": 0.2}, "definitions": {"electron_barrier_eV": "The substrate's conduction edge less the Fermi level.", "hole_barrier_eV": "The Fermi level less the substrate's valence edge.", "work_of_separation_J_per_m2": "The energy to part the interface into two relaxed slabs, with the film still strained.", "shortest_distance_across_A": "The shortest distance between an atom of the substrate and one of the film.", "interface_dipole_eV": "How far joining raises the film's levels against the substrate's, from where a common vacuum level puts them.", "standard_errors": "Rough allowances for tied endings, a field in a slab, charge in r²SCAN's bands or a semimetal's gap on the k-mesh. They aren't statistical, and leave out the method's own error."}, "search": ["the learned potential PET-MAD, with D3's dispersion, relaxed 32 placings, and has a work of separation of 0.78 J/m² for this one", "YTaO₄ ends, before relaxing and in one cell of its face, in O, O at 0.5 Å, YTa at 1.3 Å, O at 2.1 Å (the cut goes through a plane of O₂, and leaves it partly filled, with O)"], "other_endings": [], "bonding": "shortest distance across 2.66 Å (K–O, the film's atom first); contacts within 1.17 times their covalent radii and 0.7 Å of both atoms' shortest: K–O 7.2 per nm² at 2.66–2.72 Å", "structure": {"cell_A": [[5.108, 0.0, 0.0], [0.0, 5.432, 0.0], [0.0, 0.0, 44.8]], "symbols": "O O Y Ta O O O O Y Ta O O O O Y Ta O O O O Y Ta O O O O Y Ta O O O O Y Ta O O O O Y Ta O O K K K K K", "substrate_atoms": 42, "positions_from_the_learned_potential_A": [[0.2, 2.72, 7.24], [3.31, 0.32, 7.41], [1.83, 4.14, 8.33], [4.41, 1.51, 8.28], [0.62, 0.37, 9.04], [3.09, 2.47, 9.38], [0.45, 2.99, 9.85], [3.04, 5.03, 10.1], [1.64, 1.29, 10.93], [4.21, 3.82, 10.94], [0.25, 5.04, 11.74], [2.87, 3.03, 12.15], [0.13, 2.42, 12.36], [2.73, 0.44, 12.78], [1.35, 4.16, 13.57], [3.91, 1.66, 13.57], [5.09, 0.44, 14.36], [2.58, 2.38, 14.85], [4.94, 3.05, 14.93], [2.42, 4.99, 15.41], [1.05, 1.27, 16.2], [3.61, 3.77, 16.2], [4.79, 4.99, 16.99], [2.28, 3.05, 17.48], [4.64, 2.38, 17.56], [2.12, 0.44, 18.04], [0.75, 4.16, 18.83], [3.31, 1.66, 18.83], [4.49, 0.44, 19.62], [1.99, 2.44, 20.1], [4.38, 3.03, 20.31], [1.85, 5.05, 20.7], [0.46, 1.29, 21.45], [2.99, 3.81, 21.45], [4.16, 5.03, 22.33], [1.7, 2.97, 22.64], [4.16, 2.43, 23.08], [1.47, 0.4, 23.42], [0.27, 4.14, 23.99], [2.81, 1.52, 24.14], [3.85, 0.27, 25.07], [1.99, 2.75, 25.26], [2.89, 4.37, 37.56], [0.33, 1.65, 34.88], [2.89, 4.37, 32.21], [0.33, 1.65, 29.66], [2.87, 4.38, 27.2]], "relaxed_positions_A": [[0.2, 2.72, 7.24], [3.31, 0.32, 7.41], [1.83, 4.14, 8.33], [4.41, 1.51, 8.28], [0.62, 0.37, 9.04], [3.09, 2.47, 9.38], [0.45, 2.99, 9.85], [3.04, 5.03, 10.1], [1.64, 1.29, 10.93], [4.21, 3.82, 10.94], [0.25, 5.04, 11.74], [2.87, 3.03, 12.15], [0.13, 2.42, 12.36], [2.73, 0.44, 12.78], [1.35, 4.16, 13.57], [3.91, 1.66, 13.57], [5.09, 0.44, 14.36], [2.58, 2.38, 14.85], [4.94, 3.05, 14.93], [2.42, 4.99, 15.41], [1.05, 1.27, 16.2], [3.61, 3.77, 16.2], [4.79, 4.99, 16.99], [2.28, 3.05, 17.48], [4.64, 2.38, 17.56], [2.12, 0.44, 18.04], [0.75, 4.16, 18.83], [3.31, 1.66, 18.83], [4.49, 0.44, 19.62], [1.97, 2.42, 20.06], [4.35, 3.04, 20.25], [1.83, 5.03, 20.68], [0.45, 1.29, 21.46], [2.99, 3.8, 21.46], [4.14, 5.04, 22.32], [1.67, 2.98, 22.6], [4.14, 2.46, 23.0], [1.43, 0.41, 23.41], [0.25, 4.14, 24.04], [2.8, 1.53, 24.09], [3.83, 0.29, 25.01], [2.02, 2.76, 25.21], [2.89, 4.37, 37.71], [0.33, 1.65, 35.03], [2.89, 4.37, 32.36], [0.33, 1.66, 29.71], [2.86, 4.37, 27.16]], "largest_force_eV_per_A": 0.028}, "notes_on_the_results": {"warnings": ["YTaO₄'s bare levels, and so the dipole, are those of its partly filled plane, and may be far from a real surface's. So may the line-up, where the crystals hardly bond.", "The Fermi level has reached r²SCAN's own conduction band, whose carriers hold it back, so the barriers are less sure. The edges are read just behind the relaxed atoms."]}, "run_times": ["structure search with the learned potential PET-MAD and D3 (47 atoms): 152 s on 16 vCPUs (AMD EPYC).", "r²SCAN+rVV10 potentials and edges of a bulk crystal in our DFT code (12 atoms): 4 s on 16 vCPUs (AMD EPYC).", "HSE06 band edges of a bulk crystal in our DFT code (12 atoms): 12 s on 16 vCPUs (AMD EPYC).", "r²SCAN+rVV10 relaxation of a slab in our DFT code, 2 runs (42 to 47 atoms): 39 to 274 s each on 16 vCPUs (AMD EPYC, Intel Xeon).", "r²SCAN+rVV10 single point of a slab in our DFT code, 2 runs (42 to 47 atoms): 72 to 89 s each on 16 vCPUs (AMD EPYC, Intel Xeon).", "r²SCAN+rVV10 relaxation of a slab in our DFT code (5 atoms): 16 s on 16 vCPUs (AMD EPYC).", "r²SCAN+rVV10 single point of a slab in our DFT code (5 atoms): 11 s on 16 vCPUs (AMD EPYC)."]}